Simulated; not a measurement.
{"formula": "YTiSn", "space_group": "P4/nmm", "property": "a calculation that gave no result", "of": {"calculation": "magnetocrystalline anisotropy", "settings": {"functional": "r2SCAN", "self-consistent": false}}, "method": {"name": "magnetocrystalline anisotropy, for the crystal as relaxed in r²SCAN", "program": "dft"}, "notes": ["The remaining notes are on the crystal's structure and ground state.", "r²SCAN can give a metal moments that are too large, or that the real one lacks, and can choose the wrong order."], "structure": {"origin_choice": 2, "cell": {"a": 4.253, "c": 8.025}, "sites": [["Y", "2c", 0.25, 0.25, 0.3448], ["Ti", "2a", 0.75, 0.25, 0], ["Sn", "2c", 0.25, 0.25, 0.7526]], "relaxed_in": "r²SCAN", "starting_structure": "a guess, made by putting other elements into another crystal's structure, and relaxing or resizing it with learned potentials"}, "ground_state": {"method": "r²SCAN", "program": "dft", "energy_above_hull_meV_per_atom": 0, "magnetic_order": "ferromagnetic"}, "notes_on_the_results": {"notes": ["The anisotropy is not settled, since the spins' response to spin–orbit coupling could not be solved."]}, "run_times": {"this_calculation": ["r²SCAN single point with force-theorem magnetic anisotropy, stopped by an error (6 atoms, 405 k-points, spin-polarised): 21 s on 16 vCPUs (AMD EPYC)."]}}